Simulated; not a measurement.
{"subject": "Diffusion of C in place of Si, with one Si vacancy, along the Σ11 (113)[1-10] symmetric tilt boundary of CoSi2 (fluorite)", "series": ["Vacancies, alone or with a guest, diffusing along the Σ11 (113)[1-10] symmetric tilt boundary of CoSi2 (fluorite), in which the moving element changes", "Diffusion of C in place of Si, with one Si vacancy, along grain boundaries of CoSi2 (fluorite), in which the boundary changes"], "method": "Plane-wave PAW r²SCAN, at a cutoff of 510 eV, with no spin–orbit coupling, zero-point energy, tunnelling or entropy. The periodic cell has 180 sites and one defect, 8.4 Å from its images. Its size is fixed, as are the atoms at its second boundary, 12.1 Å away. The perfect crystal's cell has 96 sites, and meshes that are about as dense. The perfect crystal's lowest form was also relaxed in r²SCAN in a cell of 324 sites. That changes its lowest energy by -0.16 eV in r²SCAN, and the segregation energies count from there. PBEsol and RPBE take r²SCAN's change. The perfect crystal's barriers are still the smaller cell's. A learned potential proposed the defect's forms and the hops between them, some of several atoms at once, within about 4.5 Å of the boundary. An optimiser of ours then relaxed on r²SCAN's forces the forms that might be lowest, and the forms and saddles of the lowest routes, aiming at 0.03 eV/Å, on 4 k-points and with a Gaussian smearing of 0.25 eV. Those runs had no spin. It passed by those of the host's hops that the potential, corrected by the case's DFT results, put about 0.3 eV or more under their route's top. For some lesser hop it found only a path that stays under the route's top, and no saddle. Hops in which atoms pass from site to site in a ring round the cell, or that take an antisite about half its width from the rest of the defect, were left out. Each relaxed hop was traced from end to end, in steps that move no atom by more than about 1 Å, so a short one may have no points but its ends and its top. No frequencies were calculated. Each energy is a single point on 25 k-points, with a search for lower electronic states, extrapolated from a smearing of 0.15 eV. There the program solves a few k-points and interpolates to the rest, and the search's trials take a coarser mesh. The other methods are such single points on r²SCAN's deciding structures, on 25 k-points, scaled to their own volume of CoSi2: PBEsol (390 eV, lengths × 0.9993) and RPBE (390 eV, lengths × 1.0144). Lengths, charges and moments are r²SCAN's. A route is a chain of hops that carries C on without end, at least partly along the named direction, and its migration barrier is its highest point over that defect's lowest form. A guest and its vacancy or extra atom travel together, within about half the cell's width, so routes on which they part are left out. Of the host's atoms only Si was sent from site to site, so forms and routes with antisites weren't sought, though any that turned up count. They could raise or lower the barrier. Each migration barrier counts from the lowest state in its own cell, so where the boundary binds the mover it can have a higher one than the crystal and still carry more.", "known_errors": "In random cases without a gap, a second search, twice as hard and on another potential, changed the easiest direction's value by 0.03 eV on average (2% of the mean value), and by over 0.1 eV in 4 of 32, and the other direction's by 0.02 eV on average (1% of the mean value), and by over 0.1 eV in 3 of 32. In tests, mostly of metals' grain boundaries, a new search in a cell of about twice the area changed the easiest direction's value by 0.15 eV on average (8% of the mean value), and by over 0.1 eV in 7 of 12, and the other direction's by 0.13 eV on average (6% of the mean value), and by over 0.1 eV in 3 of 11. One ordered boundary or interface at 0 K isn't a real one, which is more disordered and has many routes. ", "lab_check": "Too few measurements could be compared to pass or fail our migration barriers in conducting compounds. The mean error of r²SCAN was 1.56 eV for 3 loosely measured activation energies of guests in films of TiN (205% of their size, with all of ours too high). Such measurements disagree widely, and a film may have open gaps between its grains.", "clean_boundary": {"method": "r²SCAN", "crystal": "fluorite", "sigma": 11, "disorientation_deg": 50.48, "energy_J_m2": 1.024, "excess_volume_A": 0.06, "roomiest_hole_radius_A": 2.29, "roomiest_hole_radius_in_the_bulk_A": 2.3, "repeat_in_coincidence_cells": 2, "found_by": "A search of 2,272 trials on interatomic potentials, ranked by the learned PET-MAD, varied the grains' slide, the boundary's number of atoms and its repeat, at the crystal's composition. r²SCAN relaxed the lowest candidates, and this is the lowest of those that ended soundly, or the simplest that ties with it."}, "doubts": ["At the boundary a lone Si vacancy's lowest form has antisites in r²SCAN. Those weren't sought systematically beside the guest, so the pair may be only metastable, and its values don't compare with that vacancy's."], "in_the_perfect_crystal": [{"defect": "C in place of Si, with one Si vacancy", "searched": {"PET-MAD": {"starts": 109, "forms": 30, "paths": 305}, "r²SCAN": {"forms": 5, "paths": 3, "further_tops_looked_at": 7}}, "forms": [{"form": "A", "C": {"neighbours_A": {"Co": [1.89, 1.9, 1.92, 1.92], "Si": [2.28, 2.28]}, "next_atom_beyond_those_A": 3.06, "Voronoi_volume_A3": 9.6, "from_the_nearest_Si_site_A": 0.61, "Bader_charge_e": -1.03}, "emptiest_Si_site_before_it_was_emptied": {"neighbours_A": {"Co": [2.3, 2.3, 2.3, 2.3], "Si": [2.66, 2.66, 2.66, 2.66, 2.66, 2.66]}, "next_atom_beyond_those_A": 3.76, "Voronoi_volume_A3": 13.5}, "nearest_atom_to_that_site_now_A": 2.01, "C_to_that_A": 2.49, "host_atoms_well_off_their_sites": 1, "over_the_lowest_form_eV": {"r²SCAN": 0.0}}, {"form": "B", "C": {"neighbours_A": {"Co": [1.85, 1.93, 1.93, 1.94], "Si": [2.28, 2.31]}, "next_atom_beyond_those_A": 3.0, "Voronoi_volume_A3": 9.8, "from_the_nearest_Si_site_A": 0.51, "Bader_charge_e": -1.01}, "emptiest_Si_site_before_it_was_emptied": {"neighbours_A": {"Co": [2.3, 2.3, 2.3, 2.3], "Si": [2.66, 2.66, 2.66, 2.66, 2.66, 2.66]}, "next_atom_beyond_those_A": 3.76, "Voronoi_volume_A3": 13.5}, "nearest_atom_to_that_site_now_A": 2.07, "C_to_that_A": 2.59, "over_the_lowest_form_eV": {"r²SCAN": 0.14}}, {"form": "C", "C": {"neighbours_A": {"Co": [1.84, 1.89, 1.95, 1.95]}, "next_atom_beyond_those_A": 2.29, "Voronoi_volume_A3": 9.4, "from_the_nearest_Si_site_A": 0.62, "Bader_charge_e": -0.97}, "emptiest_Si_site_before_it_was_emptied": {"neighbours_A": {"Co": [2.3, 2.3, 2.3, 2.3], "Si": [2.66, 2.66, 2.66, 2.66, 2.66, 2.66]}, "next_atom_beyond_those_A": 3.76, "Voronoi_volume_A3": 13.5}, "nearest_atom_to_that_site_now_A": 2.17, "C_to_that_A": 4.35, "host_atoms_well_off_their_sites": 1, "over_the_lowest_form_eV": {"r²SCAN": 0.5}}, {"form": "D", "C": {"neighbours_A": {"Co": [1.71, 1.71]}, "next_atom_beyond_those_A": 2.99, "Voronoi_volume_A3": 14.6, "from_the_nearest_Si_site_A": 1.3, "Bader_charge_e": -0.49}, "emptiest_Si_site_before_it_was_emptied": {"neighbours_A": {"Co": [2.3, 2.3, 2.3, 2.3], "Si": [2.66, 2.66, 2.66, 2.66, 2.66, 2.66]}, "next_atom_beyond_those_A": 3.76, "Voronoi_volume_A3": 13.5}, "nearest_atom_to_that_site_now_A": 1.36, "C_to_that_A": 1.36, "over_the_lowest_form_eV": {"r²SCAN": 1.38}}], "main_hops": [{"hop": 1, "between_forms": ["B", "D"], "atoms_that_move_A": [["C", 1.28]], "C_at_the_top": {"neighbours_A": {"Co": [1.71, 1.71]}, "next_atom_beyond_those_A": 2.99, "Voronoi_volume_A3": 14.6, "Bader_charge_e": -0.49}, "top": "Its higher end, as no barrier was found between the two.", "top_over_its_two_ends_eV": {"r²SCAN": [1.24, 0.0]}, "top_over_the_lowest_form_eV": {"r²SCAN": 1.38}}, {"hop": 2, "between_forms": ["one that isn't listed", "C"], "atoms_that_move_A": [["Si", 2.64]], "Si_at_the_top": {"neighbours_A": {"Co": [2.23, 2.34]}, "next_atom_beyond_those_A": 2.61, "Voronoi_volume_A3": 16.0, "Bader_charge_e": 0.21}, "top_over_the_lowest_form_eV": {"r²SCAN": 1.49}}, {"hop": 3, "between_forms": ["C", "B"], "atoms_that_move_A": [["Si", 2.54]], "Si_at_the_top": {"neighbours_A": {"Co": [2.17, 2.17]}, "next_atom_beyond_those_A": 2.53, "Voronoi_volume_A3": 15.8, "Bader_charge_e": 0.55}, "top_over_its_two_ends_eV": {"r²SCAN": [1.03, 1.39]}, "top_over_the_lowest_form_eV": {"r²SCAN": 1.53}}], "lowest_route_in_any_direction": {"hops_in_a_repeat": 18, "repeat_A": 5.32, "highest_hop": 3, "migration_barrier_eV": {"r²SCAN": 1.53, "PBEsol": 1.37, "RPBE": 1.31}}}], "at_the_boundary": [{"defect": "C in place of Si, with one Si vacancy", "searched": {"PET-MAD": {"starts": 700, "forms": 560, "paths": 655}, "r²SCAN": {"forms": 41, "paths": 17, "further_tops_looked_at": 22}}, "forms": [{"form": "A", "C": {"height_A": 0.73, "neighbours_A": {"Si": [1.88, 1.94, 1.95], "Co": [2.16, 2.22]}, "next_atom_beyond_those_A": 2.62, "Voronoi_volume_A3": 10.7, "from_the_nearest_Si_site_A": 0.98}, "emptiest_Si_site_before_it_was_emptied": {"height_A": 1.13, "neighbours_A": {"Co": [2.2, 2.22, 2.46, 2.47], "Si": [2.27, 2.46, 2.52, 2.63, 2.68, 2.71]}, "next_atom_beyond_those_A": 3.42, "Voronoi_volume_A3": 12.1}, "nearest_atom_to_that_site_now_A": 1.72, "C_to_that_A": 3.91, "over_the_lowest_form_eV": {"r²SCAN": 0.0}}, {"form": "B", "C": {"height_A": 1.0, "neighbours_A": {"Si": [1.87, 2.11, 2.26], "Co": [2.15, 2.17, 2.18]}, "next_atom_beyond_those_A": 2.78, "Voronoi_volume_A3": 10.8, "from_the_nearest_Si_site_A": 0.38}, "emptiest_Si_site_before_it_was_emptied": {"height_A": 1.13, "neighbours_A": {"Co": [2.2, 2.22, 2.46, 2.47], "Si": [2.27, 2.46, 2.52, 2.63, 2.68, 2.71]}, "next_atom_beyond_those_A": 3.42, "Voronoi_volume_A3": 12.1}, "nearest_atom_to_that_site_now_A": 1.96, "C_to_that_A": 4.29, "over_the_lowest_form_eV": {"r²SCAN": 0.03}}, {"form": "C", "C": {"height_A": 0.72, "neighbours_A": {"Si": [1.88, 1.94, 1.95], "Co": [2.18, 2.21]}, "next_atom_beyond_those_A": 2.63, "Voronoi_volume_A3": 10.8, "from_the_nearest_Si_site_A": 1.0, "moment_muB": -0.0}, "emptiest_Si_site_before_it_was_emptied": {"height_A": 1.13, "neighbours_A": {"Co": [2.2, 2.22, 2.46, 2.47], "Si": [2.27, 2.46, 2.52, 2.63, 2.68, 2.71]}, "next_atom_beyond_those_A": 3.42, "Voronoi_volume_A3": 12.1}, "nearest_atom_to_that_site_now_A": 1.75, "C_to_that_A": 3.93, "over_the_lowest_form_eV": {"r²SCAN": 0.04}}, {"form": "D", "C": {"height_A": 0.28, "neighbours_A": {"Si": [1.8, 1.85], "Co": [1.93, 1.96]}, "next_atom_beyond_those_A": 2.39, "Voronoi_volume_A3": 10.4, "from_the_nearest_Si_site_A": 1.21}, "emptiest_Si_site_before_it_was_emptied": {"height_A": 1.13, "neighbours_A": {"Co": [2.21, 2.22, 2.53], "Si": [2.24, 2.51, 2.53, 2.62, 2.77, 2.78]}, "next_atom_beyond_those_A": 3.57, "Voronoi_volume_A3": 13.5}, "nearest_atom_to_that_site_now_A": 1.86, "C_to_that_A": 3.18, "over_the_lowest_form_eV": {"r²SCAN": 0.44}}, {"form": "E", "C": {"height_A": 0.36, "neighbours_A": {"Si": [1.8, 1.87, 2.07], "Co": [1.92, 2.23]}, "next_atom_beyond_those_A": 2.92, "Voronoi_volume_A3": 11.1, "from_the_nearest_Si_site_A": 1.44}, "emptiest_Si_site_before_it_was_emptied": {"height_A": 1.13, "neighbours_A": {"Co": [2.2, 2.22, 2.46, 2.47], "Si": [2.27, 2.46, 2.52, 2.63, 2.68, 2.71]}, "next_atom_beyond_those_A": 3.42, "Voronoi_volume_A3": 12.1}, "nearest_atom_to_that_site_now_A": 1.98, "C_to_that_A": 2.7, "over_the_lowest_form_eV": {"r²SCAN": 0.63}}, {"form": "F", "C": {"height_A": 0.7, "neighbours_A": {"Si": [1.88, 1.94, 1.95], "Co": [2.2, 2.21]}, "next_atom_beyond_those_A": 2.68, "Voronoi_volume_A3": 10.8, "from_the_nearest_Si_site_A": 1.02, "moment_muB": -0.0}, "emptiest_Si_site_before_it_was_emptied": {"height_A": 2.4, "neighbours_A": {"Co": [2.23, 2.31, 2.32, 2.34, 2.55], "Si": [2.54, 2.67, 2.67, 2.68, 2.81, 2.82]}, "next_atom_beyond_those_A": 3.57, "Voronoi_volume_A3": 13.0}, "nearest_atom_to_that_site_now_A": 2.09, "C_to_that_A": 4.58, "over_the_lowest_form_eV": {"r²SCAN": 1.01}}, {"form": "G", "C": {"height_A": 0.77, "neighbours_A": {"Si": [1.9, 1.95, 1.95], "Co": [2.19, 2.2]}, "next_atom_beyond_those_A": 2.64, "Voronoi_volume_A3": 11.1, "from_the_nearest_Si_site_A": 0.93, "moment_muB": 0.0}, "emptiest_Si_site_before_it_was_emptied": {"height_A": 1.47, "neighbours_A": {"Co": [2.31, 2.44, 2.44, 2.49], "Si": [2.52, 2.54, 2.55, 2.62, 2.86, 2.95]}, "next_atom_beyond_those_A": 3.57, "Voronoi_volume_A3": 14.2}, "nearest_atom_to_that_site_now_A": 2.19, "C_to_that_A": 3.31, "over_the_lowest_form_eV": {"r²SCAN": 1.09}}, {"form": "H", "C": {"height_A": 0.06, "neighbours_A": {"Si": [1.87, 1.91, 1.99], "Co": [2.09, 2.13]}, "next_atom_beyond_those_A": 2.75, "Voronoi_volume_A3": 10.1, "from_the_nearest_Si_site_A": 1.71}, "emptiest_Si_site_before_it_was_emptied": {"height_A": 1.13, "neighbours_A": {"Co": [2.2, 2.22, 2.46, 2.47], "Si": [2.27, 2.46, 2.52, 2.63, 2.68, 2.71]}, "next_atom_beyond_those_A": 3.42, "Voronoi_volume_A3": 12.1}, "nearest_atom_to_that_site_now_A": 1.88, "C_to_that_A": 3.36, "over_the_lowest_form_eV": {"r²SCAN": 1.13}}], "main_hops": [{"hop": 1, "between_forms": ["E", "D"], "atoms_that_move_A": [["C", 1.85], ["Si", 0.85]], "C_at_the_top": {"height_A": 0.26, "neighbours_A": {"Si": [1.84, 1.94, 2.02, 2.36], "Co": [1.94, 2.04]}, "next_atom_beyond_those_A": 2.74, "Voronoi_volume_A3": 9.2}, "top_over_its_two_ends_eV": {"r²SCAN": [0.9, 1.09]}, "top_over_the_lowest_form_eV": {"r²SCAN": 1.53}}, {"hop": 2, "between_forms": ["G", "F"], "atoms_that_move_A": [["Si", 2.29]], "Si_at_the_top": {"height_A": 1.64, "neighbours_A": {"Co": [2.13, 2.14]}, "next_atom_beyond_those_A": 2.73, "Voronoi_volume_A3": 18.4, "moment_muB": 0.0}, "top_over_its_two_ends_eV": {"r²SCAN": [0.73, 0.8]}, "top_over_the_lowest_form_eV": {"r²SCAN": 1.81}}, {"hop": 3, "between_forms": ["one that isn't listed", "one that isn't listed"], "atoms_that_move_A": [["Si", 2.26]], "Si_at_the_top": {"height_A": 1.7, "neighbours_A": {"Co": [2.15, 2.16]}, "next_atom_beyond_those_A": 2.66, "Voronoi_volume_A3": 18.3}, "top_over_the_lowest_form_eV": {"r²SCAN": 1.84}}, {"hop": 4, "between_forms": ["A", "H"], "atoms_that_move_A": [["C", 2.61]], "C_at_the_top": {"height_A": 0.39, "neighbours_A": {"Si": [1.93, 1.96, 1.97], "Co": [2.05]}, "next_atom_beyond_those_A": 2.52, "Voronoi_volume_A3": 10.4, "moment_muB": 0.0}, "top_over_its_two_ends_eV": {"r²SCAN": [2.42, 1.29]}, "top_over_the_lowest_form_eV": {"r²SCAN": 2.42}}], "lowest_route_along_[1-10]": {"hops_in_a_repeat": 13, "repeat_A": {"[1-10]": 7.52, "[33-2]": 0.0}, "highest_hop": 3, "migration_barrier_eV": {"r²SCAN": 1.84, "PBEsol": 1.84, "RPBE": 1.55}}, "lowest_route_along_[33-2]": {"hops_in_a_repeat": 16, "repeat_A": {"[1-10]": 1.88, "[33-2]": 6.23}, "highest_hop": 4, "migration_barrier_eV": {"r²SCAN": 2.42, "PBEsol": 2.23, "RPBE": 1.99}}}], "result": {"in the perfect crystal": {"migration_barrier_eV": {"r²SCAN": 1.53, "PBEsol": 1.37, "RPBE": 1.31}}, "along [1-10]": {"migration_barrier_eV": {"r²SCAN": 1.84, "PBEsol": 1.84, "RPBE": 1.55}}, "along [33-2]": {"migration_barrier_eV": {"r²SCAN": 2.42, "PBEsol": 2.23, "RPBE": 1.99}}, "segregation_energy_eV_negative_if_bound": {"r²SCAN": -2.0, "PBEsol": -2.0, "RPBE": -1.66}, "easiest_top_over_the_lowest_state_in_the_perfect_crystal_eV": {"r²SCAN": -0.16, "PBEsol": -0.16, "RPBE": -0.11}, "easiest_direction_less_the_perfect_crystal_eV": {"r²SCAN": 0.31, "PBEsol": 0.47, "RPBE": 0.25}, "agreement": "The methods agree on the sign. In r²SCAN, PBEsol and RPBE the migration barrier is higher along the boundary. They span 0.22 eV, or 47% of the largest.", "with_the_segregation_energy_counted": {"about": "That difference plus the segregation energy is the change in the activation energy of the flux that this defect carries, while it's dilute and in equilibrium with the perfect crystal. A strongly bound one soon fills its sites, and then gains less. Another defect may carry more.", "easiest_direction_less_the_perfect_crystal_eV": {"r²SCAN": -1.69, "PBEsol": -1.53, "RPBE": -1.41}, "agreement": "The methods agree on the sign. In r²SCAN, PBEsol and RPBE that flux has a lower activation energy along the boundary. They span 0.28 eV, or 17% of the largest."}, "log10_rates": {"about": "The common logarithm of (kT/h) exp(−E/kT), per second, with that migration barrier as E. The prefactor is assumed, and entropies and correlation are left out, so it may be off by a few powers of ten. It's for a defect that is already there.", "at_100_C": {"easiest direction": {"r²SCAN": -12.0, "PBEsol": -12.0, "RPBE": -8.0, "spread": 4.0}, "perfect crystal": {"r²SCAN": -7.8, "PBEsol": -5.6, "RPBE": -4.8, "spread": 3.0}}, "at_400_C": {"easiest direction": {"r²SCAN": -0.6, "PBEsol": -0.6, "RPBE": 1.5, "spread": 2.1}, "perfect crystal": {"r²SCAN": 1.7, "PBEsol": 2.9, "RPBE": 3.3, "spread": 1.6}}}}, "structures": {"of": "C in place of Si, with one Si vacancy, at the boundary, relaxed in r²SCAN", "cell_A": [[9.3966, 6.233, 0.0], [-5.638, 6.233, 0.0], [0.0, 0.0, 24.167]], "boundary_at_z_A": 12.08, "symbols": "Co Co Co Co Co Co Si Si Si Si Si Si Si Si Si Si Si Si Si Si Si Si Si Si Si Si Co Co Co Co Co Co Co Co Co Co Co Co Co Co Co Co Co Co Co Co Co Co Co Co Co Co Co Co Co Co Co Co Co Co Co Co Co Co Co Co Co Co Co Co Co Co Co Co Co Co Co Co Co Co Si Si Si Si Si Si Si Si Si Si Si Si Si Si Si Si Si Si Si Si Si Si Si Si Si Si Si Si Si Si Si Si Si Si Si Si Si Si Si Si Si Si Si Si Si Si Si Si Si Si Si Si Si Si Si Si Si Si Si Si Si Si Si Si Si Si Si Si Si Si Si Si Si Si Si Si Si Si Si Si Si Si Si Si Si Si Si Si Si Si Si Si Si Si Si Si Si Si C", "lowest_form_A": [[7.51, 2.23, 22.85], [1.81, 0.6, 24.09], [5.7, 0.65, 24.14], [9.39, 8.46, 22.85], [3.69, 6.83, 24.09], [7.58, 6.89, 24.14], [5.77, 3.02, 0.04], [1.75, 3.0, 0.04], [3.74, 4.72, 1.1], [7.53, 4.78, 1.14], [3.75, 0.21, 1.38], [7.53, 0.15, 1.49], [1.9, 6.19, 22.57], [3.75, 0.09, 22.69], [7.52, 4.69, 23.04], [3.75, 4.53, 23.04], [7.65, 9.26, 0.04], [3.63, 9.23, 0.04], [5.62, 10.95, 1.1], [9.41, 11.02, 1.14], [5.63, 6.44, 1.38], [9.41, 6.39, 1.49], [3.78, 12.42, 22.57], [5.63, 6.33, 22.69], [9.4, 10.92, 23.04], [5.63, 10.76, 23.04], [5.64, 4.11, 2.04], [1.87, 4.04, 2.06], [3.76, 1.2, 3.47], [7.52, 1.2, 3.5], [3.76, 4.62, 5.29], [7.53, 4.62, 5.3], [1.91, 1.72, 6.79], [5.65, 1.73, 6.77], [5.64, 5.16, 8.55], [1.89, 5.15, 8.59], [7.35, 2.35, 10.04], [3.88, 2.28, 10.07], [1.94, 3.94, 10.82], [7.58, 5.72, 12.02], [3.68, 5.66, 12.03], [3.81, 2.13, 14.03], [7.5, 2.2, 14.0], [5.62, 5.05, 15.49], [1.89, 5.03, 15.52], [5.65, 1.62, 17.28], [1.89, 1.61, 17.31], [7.51, 4.5, 18.78], [3.76, 4.48, 18.82], [3.76, 1.06, 20.57], [7.51, 1.07, 20.58], [1.85, 3.91, 22.07], [5.66, 3.96, 22.09], [7.52, 10.34, 2.04], [3.75, 10.28, 2.06], [5.64, 7.43, 3.48], [9.4, 7.44, 3.51], [5.64, 10.84, 5.3], [9.4, 10.85, 5.3], [3.74, 7.95, 6.79], [7.52, 7.96, 6.8], [7.54, 11.39, 8.56], [3.77, 11.37, 8.61], [9.48, 8.51, 10.0], [5.65, 8.57, 10.01], [3.69, 10.09, 10.89], [9.48, 11.68, 12.08], [5.59, 11.83, 12.07], [5.56, 8.39, 14.03], [9.4, 8.38, 14.17], [7.5, 11.26, 15.51], [3.74, 11.24, 15.54], [7.49, 7.85, 17.3], [3.74, 7.84, 17.3], [9.4, 10.73, 18.77], [5.63, 10.71, 18.83], [5.63, 7.29, 20.57], [9.39, 7.3, 20.57], [3.73, 10.14, 22.07], [7.54, 10.19, 22.09], [5.64, 1.8, 2.3], [1.88, 1.76, 2.31], [3.77, 3.49, 3.3], [7.51, 3.49, 3.31], [1.88, 5.18, 4.07], [5.65, 5.18, 4.09], [1.89, 0.63, 4.76], [5.64, 0.64, 4.75], [3.78, 2.3, 5.57], [7.52, 2.31, 5.58], [1.89, 4.04, 6.48], [5.64, 4.04, 6.48], [3.75, 5.71, 7.31], [7.54, 5.71, 7.31], [7.5, 1.17, 8.07], [3.8, 1.17, 8.03], [1.97, 2.83, 8.75], [5.62, 2.86, 8.75], [7.45, 4.7, 9.77], [3.82, 4.67, 9.76], [7.48, 0.09, 10.65], [5.56, 6.27, 10.64], [1.98, 1.55, 10.96], [4.02, 3.36, 12.08], [7.29, 3.4, 12.07], [5.66, 1.43, 12.83], [1.88, 1.47, 13.22], [5.56, 6.12, 13.41], [1.9, 6.14, 13.5], [3.75, 4.47, 14.3], [7.48, 4.5, 14.32], [5.65, 2.74, 15.26], [1.93, 2.76, 15.33], [7.52, 1.06, 16.02], [3.77, 1.05, 16.08], [7.49, 5.59, 16.77], [3.76, 5.59, 16.79], [5.62, 3.92, 17.57], [1.88, 3.92, 17.6], [7.51, 2.19, 18.48], [3.77, 2.18, 18.49], [5.65, 0.52, 19.29], [1.87, 0.51, 19.31], [1.87, 5.05, 20.02], [5.64, 5.05, 20.02], [7.51, 3.39, 20.74], [3.76, 3.35, 20.8], [1.95, 1.62, 21.75], [5.56, 1.65, 21.77], [7.52, 8.03, 2.31], [3.77, 8.0, 2.31], [5.64, 9.72, 3.3], [9.39, 9.72, 3.31], [3.76, 11.41, 4.08], [7.52, 11.42, 4.09], [3.76, 6.87, 4.76], [7.51, 6.88, 4.77], [5.63, 8.53, 5.59], [9.41, 8.54, 5.59], [3.76, 10.25, 6.52], [7.52, 10.27, 6.49], [5.64, 11.93, 7.32], [9.42, 11.94, 7.31], [9.42, 7.39, 7.98], [5.62, 7.42, 8.02], [3.69, 9.01, 8.83], [7.54, 9.11, 8.77], [9.36, 10.84, 9.79], [5.72, 10.86, 9.79], [9.42, 6.24, 10.58], [7.62, 12.39, 10.67], [7.54, 7.93, 10.94], [5.59, 9.49, 12.07], [9.49, 9.37, 12.13], [7.51, 7.77, 13.19], [3.66, 7.97, 12.66], [7.57, 12.27, 13.43], [3.74, 12.31, 13.54], [5.63, 10.7, 14.32], [9.4, 10.69, 14.33], [7.48, 8.99, 15.33], [3.72, 8.95, 15.26], [9.39, 7.26, 16.14], [5.6, 7.3, 16.06], [9.39, 11.83, 16.75], [5.63, 11.81, 16.79], [7.51, 10.16, 17.61], [3.75, 10.14, 17.6], [9.39, 8.42, 18.48], [5.62, 8.41, 18.5], [7.52, 6.74, 19.31], [3.74, 6.74, 19.3], [3.74, 11.28, 20.01], [7.52, 11.28, 20.02], [9.39, 9.62, 20.74], [5.64, 9.58, 20.81], [3.83, 7.86, 21.75], [7.44, 7.88, 21.77], [5.66, 2.6, 11.36]], "top_of_the_easiest_route_A": [[7.51, 2.23, 22.85], [1.81, 0.6, 24.09], [5.7, 0.65, 24.14], [9.39, 8.46, 22.85], [3.69, 6.83, 24.09], [7.58, 6.89, 24.14], [5.77, 3.02, 0.04], [1.75, 3.0, 0.04], [3.74, 4.72, 1.1], [7.53, 4.78, 1.14], [3.75, 0.21, 1.38], [7.53, 0.15, 1.49], [1.9, 6.19, 22.57], [3.75, 0.09, 22.69], [7.52, 4.69, 23.04], [3.75, 4.53, 23.04], [7.65, 9.26, 0.04], [3.63, 9.23, 0.04], [5.62, 10.95, 1.1], [9.41, 11.02, 1.14], [5.63, 6.44, 1.38], [9.41, 6.39, 1.49], [3.78, 12.42, 22.57], [5.63, 6.33, 22.69], [9.4, 10.92, 23.04], [5.63, 10.76, 23.04], [5.65, 4.12, 2.04], [1.87, 4.05, 2.06], [3.77, 1.22, 3.45], [7.52, 1.22, 3.49], [3.77, 4.65, 5.26], [7.53, 4.65, 5.3], [1.88, 1.79, 6.68], [5.62, 1.78, 6.78], [5.66, 5.18, 8.53], [1.86, 5.22, 8.51], [7.48, 2.32, 10.0], [3.53, 2.34, 10.02], [1.88, 4.08, 10.74], [7.58, 5.62, 12.03], [3.7, 5.6, 12.05], [3.72, 2.12, 14.07], [7.5, 2.18, 14.12], [5.62, 5.01, 15.52], [1.88, 5.01, 15.58], [5.62, 1.6, 17.32], [1.88, 1.6, 17.33], [7.5, 4.49, 18.81], [3.76, 4.47, 18.85], [3.76, 1.05, 20.58], [7.51, 1.06, 20.59], [1.85, 3.91, 22.08], [5.66, 3.96, 22.1], [7.52, 10.34, 2.03], [3.75, 10.28, 2.06], [5.65, 7.44, 3.46], [9.39, 7.45, 3.48], [5.65, 10.86, 5.24], [9.39, 10.89, 5.27], [3.77, 8.0, 6.74], [7.56, 7.99, 6.79], [7.45, 11.41, 8.51], [3.86, 11.43, 8.56], [9.66, 8.5, 10.09], [5.68, 8.41, 10.01], [3.74, 10.18, 10.78], [9.54, 11.84, 12.1], [5.46, 11.64, 12.29], [5.63, 8.3, 14.12], [9.43, 8.42, 14.11], [7.51, 11.25, 15.54], [3.73, 11.24, 15.6], [7.52, 7.84, 17.32], [3.75, 7.82, 17.34], [9.4, 10.72, 18.8], [5.64, 10.71, 18.84], [5.64, 7.29, 20.58], [9.4, 7.3, 20.59], [3.73, 10.14, 22.08], [7.54, 10.19, 22.09], [5.64, 1.8, 2.29], [1.88, 1.77, 2.29], [3.77, 3.5, 3.28], [7.51, 3.5, 3.31], [1.88, 5.2, 4.05], [5.66, 5.2, 4.07], [1.89, 0.65, 4.72], [5.63, 0.67, 4.76], [3.77, 2.34, 5.54], [7.51, 2.34, 5.57], [1.88, 4.1, 6.42], [5.64, 4.07, 6.46], [3.76, 5.75, 7.27], [7.59, 5.73, 7.32], [7.52, 1.22, 7.95], [3.73, 1.22, 7.97], [1.86, 2.93, 8.6], [5.58, 2.89, 8.77], [7.47, 4.64, 9.75], [3.84, 4.62, 9.7], [7.44, 0.1, 10.51], [5.67, 6.16, 10.64], [5.47, 1.57, 10.87], [3.64, 3.22, 12.1], [7.59, 3.23, 12.1], [5.63, 1.5, 13.14], [1.87, 1.41, 12.97], [5.64, 6.01, 13.45], [1.87, 6.09, 13.59], [3.74, 4.43, 14.36], [7.5, 4.47, 14.36], [5.6, 2.73, 15.33], [1.89, 2.72, 15.32], [7.5, 1.04, 16.12], [3.74, 1.03, 16.09], [7.49, 5.58, 16.81], [3.76, 5.57, 16.83], [5.62, 3.91, 17.62], [1.88, 3.89, 17.63], [7.5, 2.18, 18.51], [3.75, 2.17, 18.52], [5.64, 0.5, 19.32], [1.87, 0.5, 19.33], [1.87, 5.04, 20.03], [5.64, 5.05, 20.04], [7.51, 3.38, 20.76], [3.76, 3.34, 20.82], [1.95, 1.62, 21.76], [5.56, 1.64, 21.78], [7.52, 8.03, 2.29], [3.76, 8.0, 2.3], [5.65, 9.72, 3.28], [9.38, 9.73, 3.3], [3.76, 11.42, 4.05], [7.52, 11.44, 4.05], [3.77, 6.89, 4.74], [7.52, 6.89, 4.76], [5.67, 8.55, 5.56], [9.39, 8.57, 5.54], [3.78, 10.3, 6.46], [7.51, 10.29, 6.45], [5.64, 12.01, 7.2], [9.37, 11.99, 7.29], [9.44, 7.44, 7.99], [5.65, 7.42, 7.94], [3.82, 9.1, 8.72], [7.57, 9.12, 8.78], [9.25, 10.94, 9.8], [3.91, 12.46, 10.65], [6.46, 11.78, 10.38], [3.76, 7.8, 10.93], [7.63, 7.91, 10.93], [5.56, 9.37, 12.09], [9.51, 9.51, 12.13], [7.53, 7.75, 13.17], [3.74, 7.7, 13.21], [7.49, 12.23, 13.43], [3.72, 12.34, 13.62], [5.62, 10.62, 14.41], [9.4, 10.71, 14.36], [7.51, 8.97, 15.34], [3.76, 8.97, 15.36], [9.4, 7.27, 16.11], [5.63, 7.26, 16.15], [9.38, 11.82, 16.8], [5.64, 11.8, 16.81], [7.51, 10.14, 17.63], [3.76, 10.13, 17.65], [9.4, 8.41, 18.5], [5.64, 8.41, 18.52], [7.52, 6.74, 19.32], [3.75, 6.73, 19.34], [3.75, 11.28, 20.03], [7.52, 11.28, 20.03], [9.39, 9.61, 20.76], [5.64, 9.58, 20.82], [3.83, 7.86, 21.76], [7.44, 7.88, 21.78], [1.89, 2.27, 11.3]]}, "run_times": ["search for forms and paths on the learned potential PET-MAD (179 atoms): 13,318 s on 16 vCPUs (AMD EPYC).", "r²SCAN relaxations of forms, paths and saddles in the DFT code, 14 runs (179 atoms): 17 to 244 s each on one H100.", "force constants on the learned potential PET-MAD, from which DFT's optimiser starts, 12 runs (179 atoms): 77 to 530 s each on 8 vCPUs (AMD EPYC, Intel Xeon).", "search for forms and paths on the learned potential PET-MAD, 12 runs (95 to 179 atoms): 4 to 3,120 s each on 8 vCPUs (AMD EPYC, Intel Xeon).", "r²SCAN single point, with a search for lower electronic states, in the DFT code, 15 runs (179 to 324 atoms): 57 to 139 s each on one H100.", "PBEsol stresses of the perfect crystal, for its lattice, in the DFT code (3 atoms): 6 s on 16 vCPUs (AMD EPYC).", "PBEsol single point, with a search for lower electronic states, in the DFT code, 6 runs (179 to 180 atoms): 23 to 29 s each on one H100.", "RPBE stresses of the perfect crystal, for its lattice, in the DFT code (3 atoms): 6 s on 16 vCPUs (AMD EPYC).", "RPBE single point, with a search for lower electronic states, in the DFT code, 5 runs (179 atoms): 24 to 28 s each on one H100.", "RPBE single point, with a search for lower electronic states, in the DFT code (180 atoms): 26 s on one H200.", "r²SCAN relaxations of forms, paths and saddles in the DFT code, 9 runs (95 atoms): 313 to 1,087 s each on 8 vCPUs (AMD EPYC, AMD EPYC 9755, Intel Xeon, Intel Xeon Platinum 8259CL).", "r²SCAN single point, with a search for lower electronic states, in the DFT code, 8 runs (95 to 96 atoms): 340 to 877 s each on 8 vCPUs (AMD EPYC, AMD EPYC 9755, Intel Xeon).", "PBEsol single point, with a search for lower electronic states, in the DFT code, 4 runs (95 to 96 atoms): 149 to 265 s each on 8 vCPUs (AMD EPYC, AMD EPYC 9755).", "RPBE single point, with a search for lower electronic states, in the DFT code, 4 runs (95 to 96 atoms): 137 to 241 s each on 8 vCPUs (AMD EPYC).", "r²SCAN relaxation (95 atoms): 92 s on 8 vCPUs (AMD EPYC 9755).", "r²SCAN relaxation (323 atoms): 13 s on one H100."]}